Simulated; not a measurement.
{"formula": "Ba8As5Se", "space_group": "I-4", "property": "Bader charges", "method": {"name": "r²SCAN+rVV10, with Bader's analysis of the density", "program": "our DFT code", "known_error": "In our tests on over 100 crystals, our DFT code's and VASP's mean charges of an element differed by 0.01 e in the median, and by about 0.3 e at most, in perchlorates, where our DFT code's match a calculation with all the electrons."}, "notes": ["A Bader charge is not an oxidation state: in a salt it's usually smaller, and in an alloy it also counts how the atoms share the space.", "Our own script averages the atoms' charges, and gives any maximum of the density on a bond between two like atoms of a non-metal or metalloid to those atoms.", "Electrons between the atoms, as in an electride, count as an atom's unless the density has a maximum there."], "structure": {"cell": {"a": 9.918, "c": 9.891}, "sites": [["Ba", "8g", 0.0712, 0.1786, 0.3052], ["Ba", "8g", 0.0695, 0.3188, 0.9425], ["As", "2a", 0, 0, 0], ["As", "8g", 0.1265, 0.2486, 0.624], ["Se", "2c", 0, 0.5, 0.25]], "relaxed_in": "r²SCAN+rVV10", "starting_structure": "a guess, made by putting other elements into another crystal's structure, and relaxing or resizing it with learned potentials"}, "values": {"mean_charges_e": {"Ba": 1.28, "As": -1.76, "Se": -1.45}, "mean_basin_volumes_Å3": {"Ba": 28.9, "As": 42.9, "Se": 40.5}}, "ground_state": {"method": "r²SCAN+rVV10", "program": "our DFT code", "energy_above_hull_meV_per_atom": 0, "magnetic_order": "none"}, "notes_on_the_results": {"notes": ["The remaining notes are on the crystal's structure and ground state.", "The ground state's Fermi level lies about 0.2 eV below a gap of about 1.4 eV, with 1 hole between them for every 14 atoms."]}, "run_times": {"this_property": ["Our DFT code, r²SCAN+rVV10 single point with Bader charges (14 atoms, 192 k-points): 34 s on 16 vCPUs (AMD EPYC)."]}}